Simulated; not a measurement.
{"film": "amorphous In–Ga–Zn oxide (In:Ga:Zn = 4:1:1)", "defect": "one F in place of an O", "series": "F atoms in place of O in amorphous In–Ga–Zn oxide (In:Ga:Zn = 4:1:1), from site to site", "method": "Plane-wave PAW DFT in our DFT code, at the one k-point (¼, ¼, ¼) and at the film's own fixed lattice. r²SCAN found the structures, with the middle of a smooth cutoff at 330 eV in the searches and then at 540 eV. HSE06, DD-PBE0 and HISS are single points at those structures, at 510 eV. DD-PBE0 has 1/ε∞ = 0.257 of exact exchange, by the film's calculated ε∞, and HISS is a double range-separated hybrid. An even number of electrons was relaxed without spin, and then tested for a lower magnetic state in r²SCAN, but not in the hybrids. \"HSE06, relaxed\" is no single point, but has each structure converged again in HSE06. At each charge DFT relaxed starting structures about the site. Where a first round of those gave a form of the wanted sort, with an even number of electrons, a learned potential proposed more. The lowest form of that sort was taken, which needn't be the lowest in the cell. Where hops were searched, it then settled, step by step, into any lower minimum that it reaches with its charge kept, either over less than 0.2 eV or, if that minimum is no hop away, by a way no higher than its lowest hop. The film wasn't annealed about it. At +1 it's the ion F⁻ at the chosen O's site, or within 2.5 Å of it. At −1, r²SCAN searched for a form that traps two further electrons on metals, of which one lies within 4.2 Å of that site or of the ion. Where there is none, or the level (+1/−1) lies over the conduction edge, it's a shallow donor as far as this search shows, and any such trap is at most metastable. Its starts had the ion at or beside its site, so that form and level are for an ion that has had no time to diffuse away. Parting into a neutral vacancy and a distant ion is often lower, and is estimated apart, where both were calculated. That adds the vacancy's formation energy to that of the added ion that is its cell's lowest in r²SCAN, with no interaction or barrier. Charge 0 wasn't searched, since all three traps of one electron that we tested gave it to the band in a larger cell. A hop moves the defect by over 1.5 Å, or changes which anions are bonded to each other. It keeps its charge all the way, and in r²SCAN has a barrier back of at least 0.15 eV. Ways on which the charge leaves for a band weren't aimed at, and don't count. A move of under 2.5 Å counts only if the ion both loses a metal and gains one. Changing places with an O was hardly searched. A hop may only cross the void that it's in, and leaving that can take several times as much, so the lowest doesn't show how mobile it is. Its hops were aimed at places between the film's atoms. Most leave its own site vacant, though an O may move in. Those by way of a second vacancy, which may be far lower, weren't searched. A hop's barrier is r²SCAN's highest saddle over the start, with no zero-point energy or correction for images. Where it has several, those within 0.1 eV of that one were tested too, and some lower ones, as where its prefactor is large. Its rate adds the waiting time over any of them that lengthens the wait by a quarter or more in some method. An untested one may still be the slowest. A rate is along that one way, and counts no time in any minimum but the start. A hop's end may fall further. A single hop may be undone, so these aren't the activation energies of diffusion. Climbing-image nudged elastic bands (NEBs) ran towards the likeliest neighbouring minima. A saddle was sought at each hump, and any that converged was relaxed down both sides, until saddles, or NEBs with no hump, joined the two ends, or a few rounds had run. The lowest hops found are given, with each sort of end in turn. Rates are from harmonic transition-state theory with quantum modes and no thermal expansion, times Skodje and Truhlar's tunnelling factor for a parabolic barrier. A prefactor is one saddle's rate divided by exp(−barrier/kT), so it includes the zero-point energy, which the barrier leaves out. Every method's rate has r²SCAN's prefactor, in which any other mode within 15 cm⁻¹ of zero counts as 15. The modes are the whole cell's, at the lower cutoff. Structures and charges are r²SCAN's. A way that was still unjoined after a few rounds of NEBs was dropped, unless those put it under every joined hop, in which case more were run. In, Ga and Zn count as bonded to O, F or N within 2.65, 2.35 and 2.5 Å, and to Cl within 0.35 more. Two anions are bonded within 2.1 Å, or 2.3 with Cl. A metal's count of O leaves out an added O₂. Its bond to O is broken or made if it passes that length by 0.15 Å on both sides.", "film's_making": "The film is modelled by 7 cubic, periodic and stoichiometric cells of 174 atoms, with no surface and no hydrogen of their own. A learned potential cooled each from a melt, at 10 K/ps from 1,900 to 700 K, at no pressure. 1 more of this film's cells was dropped for beginning to crystallise. r²SCAN relaxed the cells to zero pressure, though a cube keeps a shear stress of about 1 GPa, and aged them: it put a vacancy (neutral, and +2) or a proton at each O, or a hydride beside each metal atom, relaxed, undid that and relaxed again, and kept any form that was over 0.04 eV lower with no O–O or metal–metal bond. A wider search can still find lower ones. A sputtered or ALD film isn't made so, and its structure may differ.", "known_errors": "At 14 sites of seven such defects in two compositions, r²SCAN's search was repeated with about twice the starts and paths. Two, of F and Cl in an O's place, found lower starts and hadn't ended. Of the others' 14 lowest barriers, eight stayed within 0.05 eV, and six fell, by 3 to 23%, so a lower hop is often missed. Converged again in cells four times as large, in r²SCAN at the lower cutoff, 13 barriers moved by 0.06 eV (root mean square; 4% of their mean), and one of them by about 20%. Another, which moves 26 atoms, didn't converge there. At the same structures, 94 r²SCAN barriers, none of them O₂'s, differed in VASP by 0.05 eV (root mean square; 4% of their mean), and the oxide ion's by 9%. Against the RPA at the same structures, 131 barriers of F, Cl, N₂ and the oxide ion differed by 8% in r²SCAN, 4% in HSE06, 5% in DD-PBE0 and 14% in HISS (root mean squares, over their mean of 1.3 eV). These defects' prefactors weren't tested, and nor was the harmonic approximation.", "lab_check": "We know of no measured barrier or rate that is surely this defect's, so these values are unchecked.", "cell": {"atoms": "In48 Ga12 Zn12 O102", "side_Å": 13.16, "film's_density_g/cm³": 6.37}, "site": "cell 1, site 98 (In4), an O that was chosen at random, apart from its cell's others", "charges": [{"charge": "+1", "start": {"it_is": "a fluoride ion", "its_anions": [{"atom": "F", "its_metals_(and_how_many_O_each_has)": "In at 2.23 Å (5 O), In at 2.25 Å (5 O), In at 2.28 Å (4 O)", "Bader_charge_e": -0.8}]}, "search": "40 relaxations at neighbouring places, 46 NEBs and 49 saddles, some of which may be the same", "hops": [{"hop": "F moves to another place", "its_move_Å": 3.06, "its_metals": {"kept": "In", "lost": "In2", "gained": "In"}, "from_its_site_at_the_start_and_the_end_Å": [0.2, 3.0], "an_O_ends_within_1_Å_of_where_it_was": false, "saddles_on_the_way": 2, "film's_change": {"furthest_move": "F by 3.06 Å", "move_over_0.5_Å": "1 F and 3 O", "bonds_broken": "1 In–O and 1 Ga–O", "bonds_made": "2 In–O"}, "saddle": {"its_unstable_mode_moves_most": "F", "its_anions": [{"atom": "F", "its_metals_(and_how_many_O_each_has)": "In at 2.10 Å (4 O), In at 2.52 Å (5 O)", "Bader_charge_e": -0.8}], "atoms_within_3.5_Å_of_the_moving_F_xyz": "F 0.00 0.00 0.00; In 0.43 -2.06 -0.07; In -2.11 -0.10 -1.38; O -0.74 -1.75 -1.86; O -0.86 1.30 -2.20; O -0.60 1.06 2.45; O 0.29 -1.93 2.02; In 1.34 1.79 1.90; O -2.80 0.91 0.37; O 0.23 2.99 0.50; In 0.72 2.51 -1.58; O 2.44 1.37 -1.40; In -1.32 -0.83 2.88; In -1.70 2.48 1.31; O 2.42 -2.13 -0.69; Zn 2.76 -0.50 -1.83; O 2.68 0.24 2.05", "imaginary_wavenumber_cm⁻¹": 74}, "end": {"it_is": "a fluoride ion", "its_anions": [{"atom": "F", "its_metals_(and_how_many_O_each_has)": "In at 2.19 Å (4 O), In at 2.38 Å (5 O)", "Bader_charge_e": -0.81}]}, "end_over_the_start_eV": {"r²SCAN": 0.47, "HSE06": 0.54, "DD-PBE0": 0.54, "HISS": 0.62, "HSE06, relaxed": 0.56}, "barrier_eV": {"r²SCAN": 0.65, "HSE06": 0.68, "DD-PBE0": 0.68, "HISS": 0.72, "HSE06, relaxed": 0.69}, "barrier's_range_across_methods": {"eV": 0.06, "percent_of_their_mean": 9}, "zero-point_change_eV": -0.01, "rates": {"100 °C": {"prefactor_THz": 6.2, "log10_of_the_rate_per_second": {"r²SCAN": 4.0, "HSE06": 3.6, "DD-PBE0": 3.6, "HISS": 3.1, "HSE06, relaxed": 3.4}, "range_in_decades": 0.9}, "250 °C": {"prefactor_THz": 6.2, "log10_of_the_rate_per_second": {"r²SCAN": 6.5, "HSE06": 6.3, "DD-PBE0": 6.2, "HISS": 5.9, "HSE06, relaxed": 6.1}, "range_in_decades": 0.6}, "400 °C": {"prefactor_THz": 6.3, "log10_of_the_rate_per_second": {"r²SCAN": 7.9, "HSE06": 7.7, "DD-PBE0": 7.7, "HISS": 7.4, "HSE06, relaxed": 7.6}, "range_in_decades": 0.5}}}], "barriers_of_the_other_hops_that_were_found,_in_r²SCAN_at_the_lower_cutoff_eV": [0.75, 1.6, 2.28, 2.78, 2.94, 3.7], "notes": ["While its hops were searched, it settled 0.14 eV under the first search's lowest form, in r²SCAN, and they start from there.", "r²SCAN's search also met a minimum 0.44 eV under the start, with the defect 2.9 Å away and 7 of the atoms moved by over 0.5 Å."]}], "note_on_the_runs": "A run of rough relaxations has up to four, with the time of all and the steps of the longest.", "run_times": ["rough r²SCAN relaxations of a search, in our DFT code, 11 runs (174 atoms): 389 to 1,531 s each on 4 vCPUs (AMD EPYC, AMD EPYC 9755, Intel Xeon).", "rough r²SCAN bands, with their saddles and descents, in our DFT code, 46 runs (174 atoms): 249 to 9,848 s each on 4 vCPUs (AMD EPYC, AMD EPYC 9755, Intel Xeon).", "r²SCAN saddle search and single point, in our DFT code (174 atoms): 464 s on 8 vCPUs (AMD EPYC 9755).", "single points in HSE06, DD-PBE0, HISS, with the search for lower states, in our DFT code, 2 runs (174 atoms): 46 to 56 s each on one H100.", "HSE06 saddle search and single point, in our DFT code (174 atoms): 32 s on one H100.", "r²SCAN relaxation and single point, in our DFT code (174 atoms): 373 s on 8 vCPUs (AMD EPYC 9755).", "HSE06 relaxation and single point, in our DFT code (174 atoms): 26 s on one H100.", "the whole cell's rough r²SCAN force constants, by finite differences, in our DFT code, 2 runs (174 atoms): 220 to 225 s each on one H100."]}